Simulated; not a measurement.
{"formula": "Zr2AlSe", "space_group": "Cmcm", "property": "orbital make-up of the electronic states", "method": {"name": "r²SCAN, with Löwdin's projections of the states", "program": "our DFT code", "known_error": "In our tests on 61 crystals, our DFT code and VASP agreed within 0.05 eV on a centre and 1 point on a share nine times in ten, but another choice of orbitals often changes a share by 10 to 60% of itself, and typically moves a centre by 0.1 eV, or by 0.3 for an early metal's d and 0.7 for a metal's p."}, "notes": ["Our DFT code projects the states on free atoms' orbitals, made orthogonal by Löwdin's method, and our own script averages over energy, so counts and shares are approximate.", "A shell's centre is the mean energy of the middle 80% of its filled states, over all its element's atoms, and its marks are the means around their 10% and 90% points. Its count includes its share of the bonds, so a formally empty shell has one too.", "Energies are from the Fermi level, and states are counted down to −17 eV. A shell may have gaps between its marks, so its centre is a mean and needn't be a level. Weight in a distant band can pull a mark far out, and the centre too.", "Densities of states are of both spins, and are converged to about 5%, except beside narrow peaks and in dips. Those at the Fermi level are averaged over about 0.1 eV, so beside a steep edge they take in its tail.", "The rest of the states lies in shells that aren't named, such as most elements' outer s, or in no orbital, as between the atoms. Most metals' empty p shells aren't projected on, so their neighbours' counts and shares take in part of that weight.", "These states are calculated without spin–orbit coupling, which would split Se 4p."], "structure": {"cell": {"a": 3.741, "b": 22.08, "c": 3.887}, "sites": [["Zr", "4c", 0, 0.0716, 0.25], ["Zr", "4c", 0, 0.3358, 0.25], ["Al", "4c", 0, 0.4629, 0.25], ["Se", "4c", 0, 0.1979, 0.25]], "relaxed_in": "r²SCAN", "starting_structure": "a guess, made by putting other elements into another crystal's structure, and relaxing or resizing it with learned potentials"}, "values": {"filled_shells": {"Zr 4d": {"electrons_per_atom": 3.1, "centre_eV": -2.13, "lower_mark_eV": -5.8, "upper_mark_eV": -0.4}, "Al 3p": {"electrons_per_atom": 2.3, "centre_eV": -2.46, "lower_mark_eV": -5.8, "upper_mark_eV": -0.9}, "Se 4p": {"electrons_per_atom": 4.5, "centre_eV": -4.92, "lower_mark_eV": -6.4, "upper_mark_eV": -3.3}}, "states_at_the_fermi_level_per_eV_per_atom": 0.43, "mean_states_per_eV_per_atom_in_ranges_from_the_fermi_level": {"−1.5 to 0 eV": 0.64, "−0.3 to 0 eV": 0.43, "0 to 0.3 eV": 0.41, "0 to 1.5 eV": 0.59}, "shares_at_the_fermi_level_percent": {"Zr 4d": 84, "Al 3p": 8, "Se 4p": 3, "the rest": 5}, "states_at_the_fermi_level_per_eV_per_atom_of_its_element": {"Zr 4d": 0.72, "Al 3p": 0.13, "Se 4p": 0.057}}, "ground_state": {"method": "r²SCAN", "program": "our DFT code", "energy_above_hull_meV_per_atom": 17, "magnetic_order": "none"}, "notes_on_the_results": {"notes": ["Within 1.5 eV of the Fermi level the density of states, per eV and atom and averaged over about 0.1 eV, is highest (1.00) at the upper end of that range. Within 1.5 eV of the Fermi level it is lowest (0.39) at +0.20 eV."]}, "run_times": {"this_property": ["Our DFT code, r²SCAN single point with density of states (8 atoms, 900 k-points, 5,508-point k-mesh for the density of states): 27 s on 16 vCPUs (AMD EPYC)."]}}